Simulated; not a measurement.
{"series": "Adsorption of oxidants on fluorinated monoclinic ZrO₂(-111), with 18.0 F per nm²", "what_changes": "the oxidant", "about": "These values are gathered from the members' own records, and the series may have further members that aren't given here. A pair of members is compared in the methods that have both. The methods disagree on it if two put it in opposite orders, each by more than any stated margin, and it's otherwise too close to tell if one is within that margin. Signs are counted likewise. A percentage is null where the mean size is within the margin. Agreement between methods doesn't show that they're right.", "quantities": [{"quantity": "adsorption energy, in eV", "methods_and_checks": ["Plane-wave PAW DFT, with one adsorbate in a periodic slab's cell. A learned potential proposed the poses, r²SCAN+rVV10 relaxed the best, and the other functionals took its lowest structure, which they relaxed again on metals and left as it was elsewhere, so another form may be lower in them. Each value is for the lowest structure found in which the adsorbate stays whole, counted from the clean slab and the free adsorbate, and is negative for binding. A member that reacted in every start, or in effect in its lowest structure, is missing. Reactions weren't searched for and no barrier was calculated, so a member with no remark on a lower product may be only metastable too. Members can also differ in their cell, as each one's coverage shows, and unlike surfaces in their slab's thickness and in how fully they're ended."], "members": [{"member": "H2O", "note": "0.8 per nm²; O bonded to the surface's Zr at 2.31 Å, hydrogen-bonded, with 1 Zr–F bond of the slab opened; counted from a metastable form of the clean slab; its class is unchecked against measurements", "r²SCAN+rVV10": -1.11, "rev-vdW-DF2": -0.95, "RPBE-D3": -0.73, "HSE06-D3": -1.1, "ωB97M-V": -1.11}, {"member": "H2O2", "note": "0.8 per nm²; O bonded to the surface's Zr at 2.36 Å, hydrogen-bonded, with 1 Zr–F bond of the slab opened; counted from a metastable form of the clean slab; its class is unchecked against measurements", "r²SCAN+rVV10": -1.08, "rev-vdW-DF2": -0.9, "RPBE-D3": -0.62, "HSE06-D3": -0.98, "ωB97M-V": -1.04}, {"member": "O2", "note": "0.8 per nm²; no bond to the surface; counted from a metastable form of the clean slab; its class is unchecked against measurements", "r²SCAN+rVV10": -0.19, "rev-vdW-DF2": -0.11, "RPBE-D3": -0.04, "HSE06-D3": -0.12, "ωB97M-V": -0.17}, {"member": "O3", "note": "0.8 per nm²; O bonded to the surface's Zr at 2.63 Å; counted from a metastable form of the clean slab; its class is unchecked against measurements", "r²SCAN+rVV10": -0.52, "rev-vdW-DF2": -0.33, "RPBE-D3": -0.07, "HSE06-D3": -0.32, "ωB97M-V": -0.47}, {"member": "N2O", "note": "0.8 per nm²; O bonded to the surface's Zr at 2.71 Å; counted from a metastable form of the clean slab; its class is unchecked against measurements", "r²SCAN+rVV10": -0.38, "rev-vdW-DF2": -0.23, "RPBE-D3": -0.07, "HSE06-D3": -0.33, "ωB97M-V": -0.44}, {"member": "CO2", "note": "0.8 per nm²; O bonded to the surface's Zr at 2.66 Å; counted from a metastable form of the clean slab; its class is unchecked against measurements", "r²SCAN+rVV10": -0.38, "rev-vdW-DF2": -0.23, "RPBE-D3": -0.05, "HSE06-D3": -0.32, "ωB97M-V": -0.4}], "agreement": {"margin": 0.05, "all methods": {"on_each_member's_sign": {"agree": 4, "disagree": 0, "too_close_to_tell": 2}, "on_each_pair's_order": {"agree": 8, "disagree": 0, "too_close_to_tell": 7}}, "rev-vdW-DF2 against r²SCAN+rVV10": {"on_each_member's_sign": {"agree": 6, "disagree": 0}, "on_each_pair's_order": {"agree": 13, "disagree": 0, "too_close_to_tell": 2}, "mean_difference": 0.152, "mean_absolute_difference_as_percent_of_the_mean_size": 24.9, "mean_absolute_difference_in_changes_between_members_as_percent_of_their_mean_size": 9.5}, "RPBE-D3 against r²SCAN+rVV10": {"on_each_member's_sign": {"agree": 4, "disagree": 0, "too_close_to_tell": 2}, "on_each_pair's_order": {"agree": 8, "disagree": 0, "too_close_to_tell": 7}, "mean_difference": 0.347, "mean_absolute_difference_as_percent_of_the_mean_size": 56.8, "mean_absolute_difference_in_changes_between_members_as_percent_of_their_mean_size": 29.5}, "HSE06-D3 against r²SCAN+rVV10": {"on_each_member's_sign": {"agree": 6, "disagree": 0}, "on_each_pair's_order": {"agree": 11, "disagree": 0, "too_close_to_tell": 4}, "mean_difference": 0.0817, "mean_absolute_difference_as_percent_of_the_mean_size": 13.4, "mean_absolute_difference_in_changes_between_members_as_percent_of_their_mean_size": 16.2}, "ωB97M-V against r²SCAN+rVV10": {"on_each_member's_sign": {"agree": 6, "disagree": 0}, "on_each_pair's_order": {"agree": 12, "disagree": 0, "too_close_to_tell": 3}, "mean_difference": 0.005, "mean_absolute_difference_as_percent_of_the_mean_size": 5.2, "mean_absolute_difference_in_changes_between_members_as_percent_of_their_mean_size": 11.0}}}]}